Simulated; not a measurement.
{"series": "The coherent twin boundary on (1 1 2) in bcc Mo, by biaxial strain", "what_changes": "the biaxial strain", "about": "These values are gathered from the members' own records, and the series may have further members that aren't given here. A pair of members is compared in the methods that have both. The methods disagree on it if two put it in opposite orders, each by more than any stated margin, and it's otherwise too close to tell if one is within that margin. Signs are counted likewise. A percentage is null where the mean size is within the margin. Agreement between methods doesn't show that they're right.", "quantities": [{"quantity": "the fault's energy, in mJ/m²", "methods_and_checks": [{"for": ["−2% of biaxial strain", "+2% of biaxial strain"], "about": "r²SCAN relaxed a member in the DFT code, with plane waves and PAW, and any other functional is a single point on that structure, scaled to its own volume but for HSE06 and TASK. The strain lies in the fault's plane, and the crystal is free along the normal. Boundaries of this sort haven't been checked against measurements. The effect of strain or of carriers hasn't been checked against measurements."}, {"for": ["none"], "about": "r²SCAN relaxed a member in the DFT code, with plane waves and PAW, and any other functional is a single point on that structure, scaled to its own volume but for HSE06 and TASK. Boundaries of this sort haven't been checked against measurements."}], "members": [{"member": "−2% of biaxial strain", "r2SCAN": 593.0, "PBEsol": 539.0, "RPBE": 508.0, "LDA": 531.0}, {"member": "none", "r2SCAN": 637.0, "PBEsol": 586.0, "RPBE": 548.0, "LDA": 581.0}, {"member": "+2% of biaxial strain", "r2SCAN": 659.0, "PBEsol": 613.0, "RPBE": 568.0, "LDA": 611.0}], "agreement": {"margin": 2.0, "all methods": {"on_each_member's_sign": {"agree": 3, "disagree": 0}, "on_each_pair's_order": {"agree": 3, "disagree": 0}}, "PBEsol against r2SCAN": {"on_each_member's_sign": {"agree": 3, "disagree": 0}, "on_each_pair's_order": {"agree": 3, "disagree": 0}, "mean_difference": -50.3, "mean_absolute_difference_as_percent_of_the_mean_size": 8.0, "mean_absolute_difference_in_changes_between_members_as_percent_of_their_mean_size": 12.1}, "RPBE against r2SCAN": {"on_each_member's_sign": {"agree": 3, "disagree": 0}, "on_each_pair's_order": {"agree": 3, "disagree": 0}, "mean_difference": -88.3, "mean_absolute_difference_as_percent_of_the_mean_size": 14.0, "mean_absolute_difference_in_changes_between_members_as_percent_of_their_mean_size": 9.1}, "LDA against r2SCAN": {"on_each_member's_sign": {"agree": 3, "disagree": 0}, "on_each_pair's_order": {"agree": 3, "disagree": 0}, "mean_difference": -55.3, "mean_absolute_difference_as_percent_of_the_mean_size": 8.8, "mean_absolute_difference_in_changes_between_members_as_percent_of_their_mean_size": 21.2}}}]}